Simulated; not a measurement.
{"formula": "KY(CN2)2", "space_group": "Pbcn", "property": "band gap", "method": {"name": "HSE06, without phonons or spin–orbit coupling, but for the values that name the coupling", "program": "dft", "known_error": "In our tests on crystals other than halides to which it gave 4 to 6 eV, HSE06 missed 14 measured band gaps by 0.4 eV on average, nearly always too narrow, and 28 edges of absorption by as much, either way."}, "notes": ["HSE06's band edges were sought on its k-mesh, at points where the ground state's bands lie at or near their edges, and where its own levels pointed to a narrower gap. So a place that symmetry doesn't fix is usually taken from those bands, and is only rough.", "Coordinates of k are in the reciprocal axes of the conventional cell."], "values": {"band_gap_eV": 5.11, "gap_type": "indirect", "valence_top_at": "near k = (0, 0, 0.26)", "conduction_bottom_at": "Γ", "least_direct_gap_eV": 5.15, "least_direct_gap_at": "near k = (0, 0, 0.07)", "band_gap_with_spin_orbit_eV": 5.11}, "structure": {"cell": {"a": 9.816, "b": 8.108, "c": 6.503}, "sites": [["K", "4c", 0, 0.1172, 0.25], ["Y", "4c", 0, 0.6151, 0.25], ["C", "8d", 0.2415, 0.366, 0.0968], ["N", "8d", 0.1229, 0.4099, 0.0623], ["N", "8d", 0.1421, 0.1762, 0.6305]], "relaxed_in": "r²SCAN", "starting_structure": "a guess, made by putting other elements into another crystal's structure, and relaxing or resizing it with learned potentials"}, "ground_state": {"method": "r²SCAN", "program": "dft", "energy_above_hull_meV_per_atom": 0, "band_gap_eV": 4.31, "magnetic_order": "none"}, "notes_on_the_results": {"notes": ["At their nearest, the two edges' k-points lie 0.26 Å⁻¹ apart.", "Spin–orbit coupling doesn't change the gap in r²SCAN on this structure, and so is taken not to change HSE06's."]}, "run_times": {"this_property": ["HSE06 single point with band energies (32 atoms, 12 k-points, bands at 12 k-points): 29 s on 16 vCPUs (Intel Xeon).", "r²SCAN+SOC single point with band energies (32 atoms, 24 k-points, with a search for the band edges over many further k-points): 15 s on 16 vCPUs (AMD EPYC).", "Together these used 12 vCPU-minutes.", "Of these, the runs added for a study of the band edges with spin–orbit coupling (methods run: r²SCAN+SOC) used 4.0 vCPU-minutes.", "A calculation may also rest on runs that weren't added for it."]}}